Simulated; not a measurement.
{"material": "P6₃/mmc WS₂(0001) on F-43m GaN(111)A", "family": "junctions of semiconductors and insulators", "design": {"substrate": "GaN F-43m", "film": "WS2", "fit": 1}, "method": "One abrupt interface between two stoichiometric slabs in vacuum, at 0 K, with the film strained to the substrate. Indices are on the axes of each space group's standard setting. Each crystal was relaxed beforehand in r²SCAN+rVV10 in VASP. The learned potential PET-MAD ranked its faces and endings, and with D3 chose the arrangement, and but for magnetic metals and some other magnets set the film's thinning and inner displacements and each slab's far face, which DFT holds as they are. r²SCAN+rVV10 in our DFT code (PAW, 480 eV, dipole correction) relaxed up to 6 Å on each side of the interface, and the same atoms of each slab alone, for up to three pairs of endings. The values are those of the pair whose joined cell has the lowest energy in that DFT, once their unlike far faces are allowed for. The joined cells have the same atoms, and what one far face costs more than another is taken from single points of the same method, on slabs as wide as one repeat of the ending, which have those far faces, as the potential relaxed them, under the same top. Band edges are those of the unstrained bulk crystals in HSE06, plus any spin–orbit shift, lined up by the atoms' potentials in each slab's middle, and followed to the interface along any field there. The spin–orbit shifts of GaN and WS₂ are from r²SCAN in VASP.", "check_against_measurements": {"summary": "The valence offsets were compared with published measurements on 103 pairs, whatever face was measured, and the conduction offsets on 40, many of them derived from measured gaps. They were 0.91 and 0.93 eV off (root mean square). Half of the valence offsets were within 0.38 eV, but 19 missed by over 1 eV, and the worst by 3.9 eV. Sorted afterwards, those with a face that is said to be made neutral by a partly filled plane, or with a warning of a field, did no better than predicting no change, and those with a gap of over 6 eV were about 1.2 eV off. The work and the dipole are unchecked. About a fifth of the library was added after this comparison: most of its magnets, ordered alloys and semimetals, every crystal of over 24 atoms, and those with Pr, Nd or a noble gas.", "properties": {"valence offset": {"bar": "missed, with a mean error in a change of 0.92 eV, against a bar of 0.35 and 1.76 for predicting no change", "least_change_taken_as_resolved": "0.95 eV"}, "conduction offset": {"bar": "missed, with a mean error in a change of 0.70 eV, against a bar of 0.35 and 1.42 for predicting no change", "least_change_taken_as_resolved": "0.95 eV"}}}, "known_limit": "Our DFT code often warns that a k-mesh, which is shifted off Γ, lacks the crystal's symmetry. For 107 bulk crystals with that warning, the HSE06 gaps were within 0.1 eV of VASP's. Its effect on the slabs is untested.", "warnings": ["Nothing tests how far the two crystals would react in time, or whether this interface could be grown. Other faces, endings or oxygen contents can give very different values."], "caution": "Some of these results are doubtful; see the notes after them.", "substrate": {"formula": "GaN", "space_group": "F-43m", "lattice_lengths_A": [4.497, 4.497, 4.497], "face": "(111)A", "cells_in_the_ending": 4, "outer_planes_before_relaxing": "Ga₃, N₄ at 0.6 Å, Ga₄ at 2.6 Å", "on_the_relaxed_bare_face": "each element's outermost atom lies at a depth of 0.0 Å for Ga and 0.3 Å for N", "hse06_gap_eV": 3.0, "r2scan_rvv10_gap_without_spin_orbit_coupling_eV": 2.14, "spin_orbit_coupling_included": true, "bare_ionisation_energy_eV": 5.44, "bare_electron_affinity_eV": 2.44}, "film": {"formula": "WS2", "space_group": "P6_3/mmc", "lattice_lengths_A": [3.167, 3.167, 12.419], "face": "(0001)", "cells_in_the_ending": 1, "outer_planes_before_relaxing": "S, W at 1.6 Å", "on_the_relaxed_bare_face": "each element's outermost atom lies at a depth of 0.0 Å for S and 1.6 Å for W", "note": "The lattice lengths are the unstrained crystal's, and the bare levels the strained film's.", "hse06_gap_eV": 1.5, "r2scan_rvv10_gap_without_spin_orbit_coupling_eV": 1.11, "spin_orbit_coupling_included": true, "bare_ionisation_energy_eV": 5.47, "bare_electron_affinity_eV": 3.98}, "fit": "4 cells of WS₂(0001) on 4 of GaN(111)A, with [1-210] along [10-1], in 35.0 Å² and 120 atoms; the film is strained by +0.4% and +0.4% in the plane and +0.3% along its normal", "values": {"valence_offset_eV": 0.24, "conduction_offset_eV": -1.27, "work_of_separation_J_per_m2": 0.66, "shortest_distance_across_A": 2.65, "interface_dipole_eV": 0.26, "alignment": "straddling (type I), with the lower conduction edge in WS₂ and the higher valence edge in WS₂"}, "standard_errors": {"valence_offset_eV": 0.07, "conduction_offset_eV": 0.07, "interface_dipole_eV": 0.07}, "definitions": {"valence_offset_eV": "The film's valence edge less the substrate's.", "conduction_offset_eV": "The film's conduction edge less the substrate's.", "work_of_separation_J_per_m2": "The energy to part the interface into two relaxed slabs, with the film still strained.", "shortest_distance_across_A": "The shortest distance between an atom of the substrate and one of the film.", "interface_dipole_eV": "How far joining raises the film's levels against the substrate's, from where a common vacuum level puts them.", "standard_errors": "Rough allowances for tied endings, a field in a slab, charge in r²SCAN's bands or a semimetal's gap on the k-mesh. They aren't statistical, and leave out the method's own error."}, "search": ["the learned potential PET-MAD, with D3's dispersion, relaxed 32 placings of 2 pairs of endings, and has a work of separation of 0.90 J/m² for this one", "GaN(111)A is made neutral by a partly filled outer plane, and ends, before relaxing and in 4 cells of its face, in Ga₃, N₄ at 0.6 Å, Ga₄ at 2.6 Å", "WS₂ ends, before relaxing and in one cell of its face, in S, W at 1.6 Å"], "other_endings": ["in the same DFT with GaN ending in N, Ga₄ at 1.9 Å, N₄ at 2.6 Å, which ranks 0.16 J/m² behind: valence offset +2.00 eV, conduction offset +0.49 eV, dipole −0.14 eV and work of separation 0.38 J/m², with a bare ionisation energy of 7.61 eV for GaN and S–N nearest across (its joined cell's furthest atom, of N, moved 1.96 Å; less sure, for a field in a slab, next to no gap in the joined cell, states deep in a bare slab's gap, a rearranged joined cell and a rearranged bare slab)"], "bonding": "shortest distance across 2.65 Å (S–Ga, the film's atom first); contacts within 1.17 times their covalent radii and 0.7 Å of both atoms' shortest: S–Ga 8.6 per nm² at 2.65 Å", "structure": {"cell_A": [[6.359, 0.0, 0.0], [-3.18, 5.507, 0.0], [0.0, 0.0, 60.48]], "symbols": "Ga N N N N Ga Ga Ga Ga N N N N Ga Ga Ga Ga N N N N Ga Ga Ga Ga N N N N Ga Ga Ga Ga N N N N Ga Ga Ga Ga N N N N Ga Ga Ga Ga N N N N Ga Ga Ga Ga N N N N Ga Ga Ga Ga N N N N Ga Ga Ga S W S S W S S W S S W S S W S S W S S W S S W S S W S S W S S W S S W S S W S S W S S W S S W S", "substrate_atoms": 72, "positions_from_the_learned_potential_A": [[-1.56, 2.76, 6.57], [-1.59, 2.75, 8.5], [-3.18, 5.51, 8.62], [1.59, 2.75, 8.62], [-0.0, 5.51, 8.62], [0.03, 3.69, 9.09], [1.59, 0.92, 9.02], [3.16, 3.69, 9.08], [4.77, 0.88, 9.08], [-0.0, 3.67, 11.09], [1.59, 0.92, 11.09], [3.19, 3.67, 11.09], [4.77, 0.92, 11.09], [1.59, 4.59, 11.69], [3.18, 1.83, 11.69], [-1.59, 4.6, 11.69], [0.01, 1.83, 11.69], [1.59, 4.59, 13.66], [3.18, 1.84, 13.66], [-1.59, 4.59, 13.66], [-0.0, 1.84, 13.66], [0.0, 0.0, 14.31], [-1.59, 2.75, 14.31], [3.18, 0.0, 14.31], [1.59, 2.75, 14.31], [0.0, 0.0, 16.25], [-1.59, 2.75, 16.25], [3.18, 0.0, 16.25], [1.59, 2.75, 16.25], [1.59, 0.92, 16.9], [-0.0, 3.67, 16.9], [4.77, 0.92, 16.9], [3.18, 3.67, 16.9], [1.59, 0.92, 18.85], [-0.0, 3.67, 18.85], [4.77, 0.92, 18.85], [3.18, 3.67, 18.85], [3.18, 1.84, 19.5], [1.59, 4.59, 19.5], [-0.0, 1.84, 19.5], [-1.59, 4.59, 19.5], [3.18, 1.84, 21.45], [1.59, 4.59, 21.45], [-0.0, 1.84, 21.45], [-1.59, 4.59, 21.45], [-1.59, 2.75, 22.1], [-0.0, 0.0, 22.1], [1.59, 2.75, 22.1], [3.18, 0.0, 22.1], [-1.59, 2.75, 24.04], [-0.0, 0.0, 24.04], [1.59, 2.75, 24.04], [3.18, 0.0, 24.04], [-0.0, 3.67, 24.69], [1.59, 0.92, 24.69], [3.18, 3.67, 24.69], [4.77, 0.92, 24.69], [-0.0, 3.67, 26.61], [1.59, 0.92, 26.63], [3.18, 3.67, 26.63], [4.77, 0.91, 26.63], [1.6, 4.59, 27.31], [3.18, 1.83, 27.23], [-1.6, 4.59, 27.31], [-0.0, 1.82, 27.31], [1.57, 4.58, 29.23], [3.17, 1.83, 29.24], [-1.58, 4.58, 29.23], [-0.0, 1.85, 29.23], [-1.56, 2.77, 29.65], [-0.01, 5.46, 29.65], [1.55, 2.77, 29.65], [4.77, 0.91, 53.91], [4.76, 2.74, 52.35], [4.76, 0.91, 50.8], [4.76, 2.74, 47.74], [4.76, 0.91, 46.19], [4.76, 2.74, 44.63], [4.76, 0.91, 41.52], [4.76, 2.74, 39.96], [4.76, 0.91, 38.4], [4.76, 2.75, 35.35], [4.77, 0.91, 33.79], [4.76, 2.75, 32.25], [-0.0, 3.66, 53.91], [-0.0, 5.5, 52.35], [-0.01, 3.66, 50.8], [-0.01, 5.5, 47.74], [-0.01, 3.66, 46.19], [-0.01, 5.5, 44.63], [-0.01, 3.66, 41.52], [-0.01, 5.5, 39.96], [-0.01, 3.66, 38.4], [-0.01, 5.5, 35.35], [-0.01, 3.67, 33.79], [-0.01, 5.51, 32.25], [1.59, 0.91, 53.91], [1.59, 2.74, 52.35], [1.58, 0.91, 50.8], [1.58, 2.74, 47.74], [1.58, 0.91, 46.19], [1.58, 2.74, 44.63], [1.58, 0.91, 41.52], [1.58, 2.74, 39.96], [1.58, 0.91, 38.4], [1.58, 2.75, 35.35], [1.57, 0.91, 33.79], [1.59, 2.75, 32.25], [3.18, 3.66, 53.91], [3.18, 5.5, 52.35], [3.17, 3.66, 50.8], [3.17, 5.5, 47.74], [3.17, 3.66, 46.19], [3.17, 5.5, 44.63], [3.17, 3.66, 41.52], [3.17, 5.5, 39.96], [3.17, 3.66, 38.4], [3.17, 5.5, 35.36], [3.17, 3.68, 33.79], [3.17, 5.5, 32.22]], "relaxed_positions_A": [[-1.56, 2.76, 6.57], [-1.59, 2.75, 8.5], [-3.18, 5.51, 8.62], [1.59, 2.75, 8.62], [-0.0, 5.51, 8.62], [0.03, 3.69, 9.09], [1.59, 0.92, 9.02], [3.16, 3.69, 9.08], [4.77, 0.88, 9.08], [-0.0, 3.67, 11.09], [1.59, 0.92, 11.09], [3.19, 3.67, 11.09], [4.77, 0.92, 11.09], [1.59, 4.59, 11.69], [3.18, 1.83, 11.69], [-1.59, 4.6, 11.69], [0.01, 1.83, 11.69], [1.59, 4.59, 13.66], [3.18, 1.84, 13.66], [-1.59, 4.59, 13.66], [0.0, 1.84, 13.66], [0.0, 0.0, 14.31], [-1.59, 2.75, 14.31], [3.18, 0.0, 14.31], [1.59, 2.75, 14.31], [0.0, 0.0, 16.25], [-1.59, 2.75, 16.25], [3.18, 0.0, 16.25], [1.59, 2.75, 16.25], [1.59, 0.92, 16.9], [0.0, 3.67, 16.9], [4.77, 0.92, 16.9], [3.18, 3.67, 16.9], [1.59, 0.92, 18.85], [0.0, 3.67, 18.85], [4.77, 0.92, 18.85], [3.18, 3.67, 18.85], [3.18, 1.84, 19.5], [1.59, 4.59, 19.5], [0.0, 1.84, 19.5], [-1.59, 4.59, 19.5], [3.18, 1.84, 21.45], [1.59, 4.59, 21.45], [0.0, 1.84, 21.45], [-1.59, 4.59, 21.45], [-1.59, 2.75, 22.1], [0.0, 0.0, 22.1], [1.59, 2.75, 22.1], [3.18, 0.0, 22.1], [-1.59, 2.75, 24.04], [0.0, 0.0, 24.04], [1.59, 2.75, 24.04], [3.18, 0.0, 24.04], [0.0, 3.67, 24.69], [1.59, 0.92, 24.69], [3.18, 3.67, 24.69], [4.77, 0.92, 24.69], [-0.0, 3.67, 26.63], [1.59, 0.92, 26.64], [3.18, 3.67, 26.64], [4.77, 0.92, 26.64], [1.6, 4.6, 27.31], [3.18, 1.84, 27.22], [-1.61, 4.6, 27.31], [-0.0, 1.82, 27.31], [1.59, 4.59, 29.25], [3.18, 1.84, 29.25], [-1.6, 4.59, 29.25], [-0.0, 1.83, 29.25], [-1.55, 2.78, 29.61], [-0.0, 5.46, 29.61], [1.55, 2.78, 29.61], [4.76, 0.92, 53.97], [4.76, 2.75, 52.41], [4.76, 0.91, 50.86], [4.76, 2.75, 47.8], [4.76, 0.91, 46.24], [4.76, 2.75, 44.69], [4.76, 0.91, 41.58], [4.76, 2.75, 40.02], [4.76, 0.91, 38.46], [4.76, 2.75, 35.35], [4.79, 0.9, 33.79], [4.76, 2.75, 32.26], [-0.0, 3.67, 53.97], [-0.0, 5.5, 52.41], [-0.01, 3.67, 50.86], [-0.01, 5.5, 47.8], [-0.01, 3.67, 46.24], [-0.01, 5.5, 44.69], [-0.01, 3.67, 41.58], [-0.01, 5.5, 40.02], [-0.01, 3.67, 38.46], [-0.0, 5.51, 35.35], [-0.0, 3.67, 33.79], [-0.0, 5.51, 32.26], [1.59, 0.92, 53.97], [1.58, 2.75, 52.41], [1.58, 0.91, 50.86], [1.58, 2.75, 47.8], [1.58, 0.91, 46.24], [1.58, 2.75, 44.69], [1.58, 0.91, 41.58], [1.58, 2.75, 40.02], [1.58, 0.91, 38.46], [1.59, 2.75, 35.35], [1.56, 0.9, 33.79], [1.59, 2.75, 32.26], [3.18, 3.67, 53.97], [3.17, 5.5, 52.41], [3.17, 3.67, 50.86], [3.17, 5.5, 47.8], [3.17, 3.67, 46.24], [3.17, 5.5, 44.69], [3.17, 3.67, 41.58], [3.17, 5.5, 40.02], [3.17, 3.67, 38.46], [3.18, 5.51, 35.37], [3.17, 3.7, 33.79], [3.18, 5.51, 32.2]], "largest_force_eV_per_A": 0.006}, "notes_on_the_results": {"warnings": ["The slab of GaN carries a field, by which its levels are put 0.47 eV lower at the interface than in its middle. The values are less sure for that.", "Alone, the slab of GaN has states deep in its gap, as a face that isn't fully reconstructed does. Its bare levels, the dipole and the work may therefore be far from a real surface's, and so may the line-up where the crystals hardly bond.", "The joined cell has next to no gap in r²SCAN, so the offsets depend on how the states there are filled.", "Alone, the slab of WS₂ has rearranged, moving an atom of S by 1.8 Å. Its bare levels are that slab's, and the work is measured against it.", "The comparison with measurements ranked the pairs of endings by their works of separation less the learned potential's costs of cutting their faces, and wasn't repeated with this ranking."]}, "run_times": ["structure search with the learned potential PET-MAD and D3 (120 atoms): 166 s on 16 vCPUs (Intel Xeon).", "r²SCAN+rVV10 potentials and edges of a bulk crystal in our DFT code, 2 runs (2 to 6 atoms): 6 to 7 s each on 16 vCPUs (AMD EPYC).", "HSE06 band edges of a bulk crystal in our DFT code, 2 runs (2 to 6 atoms): 4 to 10 s each on 16 vCPUs (AMD EPYC).", "r²SCAN+rVV10 relaxation of a slab in our DFT code, 5 runs (48 to 120 atoms): 35 to 690 s each on 16 vCPUs (AMD EPYC).", "r²SCAN+rVV10 single point of a slab in our DFT code, 5 runs (48 to 120 atoms): 15 to 219 s each on 16 vCPUs (AMD EPYC, Intel Xeon).", "r²SCAN+rVV10 single points of two or three slabs that differ in their far faces, for the ranking, in our DFT code (72 to 80 atoms): 187 s on 16 vCPUs (Intel Xeon).", "HSE06 band edges of GaN, at listed points and over the zone, in our DFT code (2 atoms): 10 s on 16 vCPUs (Intel Xeon).", "HSE06 band edges of WS₂, at listed points and over the zone, in our DFT code (6 atoms): 9 s on 16 vCPUs (AMD EPYC)."]}